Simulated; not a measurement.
{"material": "Fm-3m Rb₂O(111) on Immm Sr₂PdO₃(001)", "family": "junctions of semiconductors and insulators", "design": {"substrate": "Sr2PdO3", "film": "Rb2O", "fit": 1}, "method": "One abrupt interface between two stoichiometric slabs in vacuum, at 0 K, with the film strained to the substrate. Indices are on the axes of each space group's standard setting. Each crystal was relaxed beforehand in r²SCAN+rVV10 in VASP. The learned potential PET-MAD ranked its faces and endings, and with D3 chose the arrangement, and but for magnetic metals and some other magnets set the film's thinning and inner displacements and each slab's far face, which DFT holds as they are. r²SCAN+rVV10 in our DFT code (PAW, 480 eV, dipole correction) relaxed up to 6 Å on each side of the interface, and the same atoms of each slab alone, for up to three pairs of endings. The values are those of the pair with the highest work of separation less the cost of its two cuts, which is the potential's less what the bare slabs gain in DFT. Band edges are those of the unstrained bulk crystals in HSE06, plus any spin–orbit shift from r²SCAN in VASP, lined up by the atoms' potentials in each slab's middle, and followed to the interface along any field there.", "check_against_measurements": {"summary": "The valence offsets were compared with published measurements on 103 pairs, whatever face was measured, and the conduction offsets on 40, many of them derived from measured gaps. They were 0.91 and 0.93 eV off (root mean square). Half of the valence offsets were within 0.38 eV, but 19 missed by over 1 eV, and the worst by 3.9 eV. Sorted afterwards, those with a face that is said to be made neutral by a partly filled plane, or with a warning of a field, did no better than predicting no change, and those with a gap of over 6 eV were about 1.2 eV off. The work and the dipole are unchecked. About a fifth of the library was added after this comparison: most of its magnets, ordered alloys and semimetals, every crystal of over 24 atoms, and those with Pr, Nd or a noble gas.", "properties": {"valence offset": {"bar": "missed, with a mean error in a change of 0.92 eV, against a bar of 0.35 and 1.76 for predicting no change", "least_change_taken_as_resolved": "0.95 eV"}, "conduction offset": {"bar": "missed, with a mean error in a change of 0.70 eV, against a bar of 0.35 and 1.42 for predicting no change", "least_change_taken_as_resolved": "0.95 eV"}}}, "known_limit": "Our DFT code often warns that a k-mesh, which is shifted off Γ, lacks the crystal's symmetry. For 107 bulk crystals with that warning, the HSE06 gaps were within 0.1 eV of VASP's. Its effect on the slabs is untested.", "warnings": ["Nothing tests how far the two crystals would react in time, or whether this interface could be grown. Other faces, endings or oxygen contents can give very different values."], "caution": "Some of these results are doubtful; see the notes after them.", "substrate": {"formula": "Sr2PdO3", "space_group": "Immm", "lattice_lengths_A": [3.518, 3.992, 12.779], "face": "(001)", "cells_in_the_ending": 1, "outer_planes_before_relaxing": "SrO, PdO at 2.0 Å", "on_the_relaxed_bare_face": "each element's outermost atom lies at a depth of 0.0 Å for O, 0.2 Å for Sr and 2.0 Å for Pd", "hse06_gap_eV": 2.03, "r2scan_rvv10_gap_without_spin_orbit_coupling_eV": 0.57, "spin_orbit_coupling_included": true, "bare_ionisation_energy_eV": 3.9, "bare_electron_affinity_eV": 1.87}, "film": {"formula": "Rb2O", "space_group": "Fm-3m", "lattice_lengths_A": [6.706, 6.706, 6.706], "face": "(111)", "cells_in_the_ending": 1, "outer_planes_before_relaxing": "Rb, O at 1.0 Å, Rb at 1.9 Å", "on_the_relaxed_bare_face": "each element's outermost atom lies at a depth of 0.0 Å for Rb and 1.1 Å for O", "note": "The lattice lengths are the unstrained crystal's, and the bare levels the strained film's.", "hse06_gap_eV": 2.75, "r2scan_rvv10_gap_without_spin_orbit_coupling_eV": 1.77, "spin_orbit_coupling_included": true, "bare_ionisation_energy_eV": 2.26, "bare_electron_affinity_eV": -0.48}, "fit": "3 cells of Rb₂O(111) on 4 of Sr₂PdO₃(001), with [11-2] along [010], in 56.2 Å² and 141 atoms; the film is strained by −1.1% and −2.8% in the plane and +3.2% along its normal", "values": {"valence_offset_eV": 0.81, "conduction_offset_eV": 1.53, "work_of_separation_J_per_m2": 0.43, "shortest_distance_across_A": 2.73, "interface_dipole_eV": -0.83, "alignment": "staggered (type II), with the lower conduction edge in Sr₂PdO₃ and the higher valence edge in Rb₂O"}, "standard_errors": {}, "definitions": {"valence_offset_eV": "The film's valence edge less the substrate's.", "conduction_offset_eV": "The film's conduction edge less the substrate's.", "work_of_separation_J_per_m2": "The energy to part the interface into two relaxed slabs, with the film still strained.", "shortest_distance_across_A": "The shortest distance between an atom of the substrate and one of the film.", "interface_dipole_eV": "How far joining raises the film's levels against the substrate's, from where a common vacuum level puts them."}, "search": ["the learned potential PET-MAD, with D3's dispersion, relaxed 32 placings, and has a work of separation of 0.52 J/m² for this one", "Sr₂PdO₃ ends, before relaxing and in one cell of its face, in SrO, PdO at 2.0 Å", "Rb₂O ends, before relaxing and in one cell of its face, in Rb, O at 1.0 Å, Rb at 1.9 Å"], "other_endings": [], "bonding": "shortest distance across 2.73 Å (Rb–O, the film's atom first); contacts within 1.17 times their covalent radii and 0.7 Å of both atoms' shortest: Rb–O 5.3 per nm² at 2.73–2.86 Å, Rb–Sr 3.6 per nm² at 3.38–3.39 Å", "structure": {"cell_A": [[0.0, 7.985, 0.0], [-7.037, -3.992, 0.0], [0.0, 0.0, 57.6]], "symbols": "O Sr Pd O Sr O O Sr Pd O Sr O O Sr Pd O Sr O O Sr Pd O Sr O O Sr Pd O Sr O O Sr Pd O Sr O O Sr Pd O Sr O O Sr Pd O Sr O O Sr Pd O Sr O O Sr Pd O Sr O O Sr Pd O Sr O O Sr Pd O Sr O O Sr Pd O Sr O O Sr Pd O Sr O O Sr Pd O Sr O O Sr Pd O Sr O Rb O Rb Rb O Rb Rb O Rb Rb O Rb Rb O Rb Rb O Rb Rb O Rb Rb O Rb Rb O Rb Rb O Rb Rb O Rb Rb O Rb Rb O Rb Rb O Rb Rb O Rb", "substrate_atoms": 96, "positions_from_the_learned_potential_A": [[-1.76, 2.0, 6.71], [-0.0, 7.98, 6.85], [-1.76, 1.99, 8.75], [-1.77, 3.99, 8.67], [-3.52, 3.99, 10.61], [-1.76, 1.99, 10.8], [-3.52, 3.99, 13.08], [-1.76, 2.0, 13.25], [-3.52, 3.99, 15.13], [-3.52, 2.0, 15.13], [-1.76, 2.0, 17.01], [-3.52, 3.99, 17.18], [-1.76, 2.0, 19.47], [-0.0, 0.0, 19.64], [-1.76, 2.0, 21.52], [-1.76, 3.99, 21.52], [-3.52, 3.99, 23.4], [-1.76, 2.0, 23.57], [-3.53, 0.0, 25.86], [-1.74, 1.99, 26.02], [-3.54, 0.0, 27.91], [-3.41, 2.0, 27.96], [-1.74, 2.01, 29.78], [-0.01, 0.01, 29.98], [-1.76, 5.99, 6.71], [-0.0, 3.99, 6.85], [-1.76, 5.99, 8.75], [-1.77, -0.0, 8.67], [-3.52, -0.0, 10.61], [-1.76, 5.99, 10.8], [-3.52, -0.0, 13.08], [-1.76, 5.99, 13.25], [-3.52, -0.0, 15.13], [-3.52, 5.99, 15.13], [-1.76, 5.99, 17.01], [-3.52, -0.0, 17.18], [-1.76, 5.99, 19.47], [-0.0, 3.99, 19.64], [-1.76, 5.99, 21.52], [-1.76, -0.0, 21.52], [-3.52, -0.0, 23.4], [-1.76, 5.99, 23.57], [-3.54, 3.99, 25.86], [-1.73, 5.99, 26.01], [-3.56, 4.0, 27.91], [-3.39, 5.99, 27.95], [-1.69, 5.96, 29.73], [-0.0, 3.99, 29.95], [-5.28, -2.0, 6.71], [-3.52, 3.99, 6.85], [-5.28, -2.0, 8.75], [-5.28, -0.0, 8.67], [-0.0, 3.99, 10.61], [-5.28, -2.0, 10.8], [-7.04, -0.0, 13.08], [-5.28, -2.0, 13.25], [-7.04, -0.0, 15.13], [-7.04, -2.0, 15.13], [-5.28, -2.0, 17.01], [-7.04, -0.0, 17.18], [-5.28, -2.0, 19.47], [-3.52, 3.99, 19.64], [-5.28, -2.0, 21.52], [-5.28, -0.0, 21.52], [-7.04, -0.0, 23.4], [-5.28, -2.0, 23.57], [-0.02, 0.01, 25.86], [-5.25, -2.0, 26.02], [-0.03, 0.01, 27.92], [-6.9, -1.99, 27.98], [-5.22, -1.98, 29.78], [-3.54, 4.0, 29.97], [-5.28, 2.0, 6.71], [-3.52, -0.0, 6.85], [-5.28, 1.99, 8.75], [-5.28, 3.99, 8.67], [-0.0, -0.0, 10.61], [-5.28, 1.99, 10.8], [-7.04, 3.99, 13.08], [-5.28, 2.0, 13.25], [-7.04, 3.99, 15.13], [-7.04, 2.0, 15.13], [-5.28, 2.0, 17.01], [-7.04, 3.99, 17.18], [-5.28, 2.0, 19.47], [-3.52, 0.0, 19.64], [-5.28, 2.0, 21.52], [-5.28, 3.99, 21.52], [-7.04, 3.99, 23.4], [-5.28, 2.0, 23.57], [-0.02, 3.98, 25.85], [-5.26, 2.0, 26.01], [-0.03, 3.99, 27.9], [-6.94, 2.0, 27.93], [-5.26, 1.97, 29.72], [-3.51, 0.01, 29.97], [-2.37, -0.42, 50.89], [-0.03, 0.94, 49.68], [-2.37, 2.26, 48.71], [-0.03, 0.95, 46.69], [-2.37, 2.29, 45.67], [-2.37, -0.37, 44.67], [-2.37, 2.29, 42.67], [-2.37, -0.37, 41.67], [-0.03, 0.96, 40.68], [-2.37, -0.37, 38.68], [-0.03, 0.96, 37.68], [-2.35, 2.3, 36.62], [-0.03, 0.96, 34.57], [-2.38, 2.3, 33.7], [-2.44, -0.27, 32.59], [-4.71, 3.57, 50.89], [-2.38, 4.93, 49.68], [-4.71, -1.73, 48.71], [-2.37, 4.94, 46.69], [-4.72, -1.7, 45.67], [-4.72, 3.62, 44.67], [-4.72, -1.7, 42.67], [-4.72, 3.62, 41.67], [-2.37, 4.95, 40.68], [-4.72, 3.62, 38.68], [-2.37, 4.95, 37.68], [-4.73, -1.7, 36.61], [-2.35, 5.0, 34.63], [-4.71, -1.69, 33.68], [-4.66, 3.73, 32.59], [-0.02, 3.57, 50.89], [-4.72, 0.94, 49.68], [-0.02, 6.25, 48.71], [-4.72, 0.95, 46.69], [-0.03, 6.28, 45.67], [-0.03, 3.62, 44.67], [-0.03, 6.28, 42.67], [-0.03, 3.62, 41.67], [-4.72, 0.96, 40.68], [-0.03, 3.62, 38.68], [-4.72, 0.96, 37.68], [-0.02, 6.3, 36.64], [-4.72, 1.02, 34.64], [-0.02, 6.28, 33.79], [-0.01, 3.72, 32.66]], "relaxed_positions_A": [[-1.76, 2.0, 6.71], [-0.0, 7.98, 6.85], [-1.76, 1.99, 8.75], [-1.77, 3.99, 8.67], [-3.52, 3.99, 10.61], [-1.76, 1.99, 10.8], [-3.52, 3.99, 13.08], [-1.76, 2.0, 13.25], [-3.52, 3.99, 15.13], [-3.52, 2.0, 15.13], [-1.76, 2.0, 17.01], [-3.52, 3.99, 17.18], [-1.76, 2.0, 19.47], [0.0, 0.0, 19.64], [-1.76, 2.0, 21.52], [-1.76, 3.99, 21.52], [-3.52, 3.99, 23.4], [-1.76, 2.0, 23.57], [-3.54, 0.0, 25.85], [-1.73, 2.0, 26.03], [-3.55, 0.0, 27.91], [-3.39, 2.0, 27.96], [-1.75, 2.01, 29.85], [-0.03, -0.01, 29.96], [-1.76, 5.99, 6.71], [-0.0, 3.99, 6.85], [-1.76, 5.99, 8.75], [-1.77, -0.0, 8.67], [-3.52, -0.0, 10.61], [-1.76, 5.99, 10.8], [-3.52, 0.0, 13.08], [-1.76, 5.99, 13.25], [-3.52, 0.0, 15.13], [-3.52, 5.99, 15.13], [-1.76, 5.99, 17.01], [-3.52, 0.0, 17.18], [-1.76, 5.99, 19.47], [0.0, 3.99, 19.64], [-1.76, 5.99, 21.52], [-1.76, 0.0, 21.52], [-3.52, 0.0, 23.4], [-1.76, 5.99, 23.57], [-3.54, 3.99, 25.85], [-1.74, 5.99, 26.02], [-3.56, 4.0, 27.91], [-3.39, 5.99, 27.96], [-1.7, 5.97, 29.75], [-0.02, 4.0, 29.94], [-5.28, -2.0, 6.71], [-3.52, 3.99, 6.85], [-5.28, -2.0, 8.75], [-5.28, -0.0, 8.67], [-0.0, 3.99, 10.61], [-5.28, -2.0, 10.8], [-7.04, 0.0, 13.08], [-5.28, -2.0, 13.25], [-7.04, 0.0, 15.13], [-7.04, -2.0, 15.13], [-5.28, -2.0, 17.01], [-7.04, 0.0, 17.18], [-5.28, -2.0, 19.47], [-3.52, 3.99, 19.64], [-5.28, -2.0, 21.52], [-5.28, 0.0, 21.52], [-7.04, 0.0, 23.4], [-5.28, -2.0, 23.57], [-0.02, 0.02, 25.85], [-5.25, -2.0, 26.03], [-0.04, 0.01, 27.92], [-6.89, -1.99, 28.01], [-5.22, -1.97, 29.86], [-3.56, 3.99, 29.95], [-5.28, 2.0, 6.71], [-3.52, -0.0, 6.85], [-5.28, 1.99, 8.75], [-5.28, 3.99, 8.67], [-0.0, -0.0, 10.61], [-5.28, 1.99, 10.8], [-7.04, 3.99, 13.08], [-5.28, 2.0, 13.25], [-7.04, 3.99, 15.13], [-7.04, 2.0, 15.13], [-5.28, 2.0, 17.01], [-7.04, 3.99, 17.18], [-5.28, 2.0, 19.47], [-3.52, 0.0, 19.64], [-5.28, 2.0, 21.52], [-5.28, 3.99, 21.52], [-7.04, 3.99, 23.4], [-5.28, 2.0, 23.57], [-0.02, 3.98, 25.85], [-5.25, 2.0, 26.01], [-0.04, 3.98, 27.9], [-6.93, 2.0, 27.92], [-5.27, 1.97, 29.74], [-3.52, 0.01, 29.95], [-2.36, -0.42, 50.76], [-0.03, 0.94, 49.55], [-2.37, 2.26, 48.58], [-0.02, 0.95, 46.56], [-2.37, 2.29, 45.54], [-2.37, -0.37, 44.54], [-2.37, 2.29, 42.54], [-2.37, -0.37, 41.55], [-0.02, 0.96, 40.55], [-2.37, -0.37, 38.55], [-0.02, 0.96, 37.55], [-2.35, 2.29, 36.55], [-0.03, 0.96, 34.52], [-2.36, 2.29, 33.54], [-2.42, -0.28, 32.57], [-4.71, 3.57, 50.76], [-2.37, 4.93, 49.55], [-4.71, -1.74, 48.58], [-2.37, 4.94, 46.56], [-4.71, -1.7, 45.54], [-4.71, 3.62, 44.54], [-4.71, -1.7, 42.54], [-4.71, 3.62, 41.55], [-2.37, 4.95, 40.55], [-4.71, 3.62, 38.55], [-2.37, 4.95, 37.55], [-4.73, -1.71, 36.54], [-2.37, 4.99, 34.59], [-4.72, -1.7, 33.52], [-4.67, 3.7, 32.58], [-0.02, 3.57, 50.76], [-4.72, 0.94, 49.55], [-0.02, 6.25, 48.58], [-4.71, 0.95, 46.56], [-0.02, 6.28, 45.54], [-0.02, 3.62, 44.54], [-0.02, 6.28, 42.54], [-0.02, 3.62, 41.55], [-4.71, 0.96, 40.55], [-0.02, 3.62, 38.55], [-4.71, 0.96, 37.55], [-0.02, 6.29, 36.58], [-4.71, 1.0, 34.59], [-0.02, 6.27, 33.71], [-0.02, 3.72, 32.66]], "largest_force_eV_per_A": 0.015}, "notes_on_the_results": {"warnings": ["Alone, the slab of Rb₂O has states deep in its gap, as a face that isn't fully reconstructed does. Its bare levels, the dipole and the work may therefore be far from a real surface's, and so may the line-up where the crystals hardly bond."]}, "run_times": ["structure search with the learned potential PET-MAD and D3 (141 atoms): 176 s on 16 vCPUs (AMD EPYC).", "r²SCAN+rVV10 potentials and edges of a bulk crystal in our DFT code, 2 runs (3 to 6 atoms): 5 to 9 s each on 16 vCPUs (AMD EPYC, Intel Xeon).", "HSE06 band edges of a bulk crystal in our DFT code, 2 runs (3 to 6 atoms): 5 to 12 s each on 16 vCPUs (AMD EPYC).", "r²SCAN+rVV10 relaxation of a slab in our DFT code, 2 runs (96 to 141 atoms): 79 to 506 s each on 16 vCPUs (AMD EPYC, Intel Xeon).", "r²SCAN+rVV10 single point of a slab in our DFT code, 3 runs (45 to 141 atoms): 43 to 618 s each on 16 vCPUs (Intel Xeon).", "r²SCAN+rVV10 relaxation of a slab in our DFT code (45 atoms): 78 s on 16 vCPUs (Intel Xeon)."]}